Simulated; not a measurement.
{"property": "segregation of a dopant, solute or vacancy to a planar fault", "host": "ZnSe", "host_structure": "zinc-blende", "fault": "coherent twin boundary on (1 1 1)", "guest": "Co on a site of Zn, neutral", "series": ["Guests on sites of Zn at the coherent twin boundary on (1 1 1) in zinc-blende ZnSe"], "definition": "A segregation energy is that of the cell with the guest at a site, less that with it at the reference, 7.8 Å from the fault's middle. A negative one means that the fault binds the guest. The twin is a rotated one, which keeps the crystal's polarity. The record is for this charge alone, which needn't be the stable one.", "method": "r²SCAN, with plane waves and PAW, in a fixed periodic cell of 240 sites, in which the faults lie 16 Å apart and the guest 13.9 Å from its images. The learned potential PET-MAD, which knows no charge, relaxed 20 starts, with the guest or its neighbours pushed off each site. r²SCAN relaxed every atom, from each ideal site, shaken and without symmetry. The plane waves faded out smoothly about a cutoff of 510 eV, with Gaussian smearing of 0.01 eV, and energies are taken to zero width. The k-mesh was 2×2×1, shifted off Γ. The DFT code's search for lower electronic states ran on each final structure, and included magnetic ones. HSE06 and PBEsol repeated the main sites as single points on r²SCAN's structures, at 390 and 390 eV. The structures were scaled by 0.994 for PBEsol, which brings the pure host to that functional's own volume. There is no spin–orbit coupling, and no vibration or temperature. Neighbours are listed out to 2.99 Å, or to 1.22 times the nearest one's distance if that is more.", "known_errors": "No segregation energy has been checked against a measurement. Wider or longer cells moved ten guests' energies by 0.003 eV (3%) on average, and at most by 0.019. A search with about three times the starts, and harder shakes, changed one of 32 cases drawn at random by over 0.01 eV: an interstitial H, by 0.08. None of those guests had a lone pair.", "segregation_energy_on_the_site_nearest_the_fault's_middle_eV": {"r2SCAN": 0.016, "HSE06": 0.011, "PBEsol": 0.025}, "agreement": "The methods agree on the sign. They span 0.014, or 81% of their mean size.", "lowest_site_near_the_fault": {"height_ang": -4.51, "segregation_energy_eV": {"r2SCAN": 0.0, "HSE06": 0.0, "PBEsol": 0.001}}, "sites": [{"height_ang": -1.23, "segregation_energy_eV": {"r2SCAN": 0.016, "HSE06": 0.011, "PBEsol": 0.025}, "r2SCAN": {"without_the_guest": {"stacking": "hexagonal", "neighbours_ang": "4 Se at 2.456", "bader_charge_e": 0.84}, "neighbours_ang": "3 Se at 2.422, 1 Se at 2.434", "move_off_the_site_ang": 0.01, "bader_charge_e": 0.84, "moment_muB": 2.47, "gap_on_a_mesh_that_misses_the_band_edges_eV": 1.84}}, {"height_ang": 2.05, "segregation_energy_eV": {"r2SCAN": 0.006, "HSE06": 0.001, "PBEsol": 0.01}, "r2SCAN": {"without_the_guest": {"stacking": "cubic", "neighbours_ang": "4 Se at 2.454", "bader_charge_e": 0.84}, "neighbours_ang": "4 Se at 2.422", "move_off_the_site_ang": 0.0, "bader_charge_e": 0.84, "moment_muB": 2.47, "gap_on_a_mesh_that_misses_the_band_edges_eV": 1.85}}, {"height_ang": -4.51, "segregation_energy_eV": {"r2SCAN": 0.0, "HSE06": 0.0, "PBEsol": 0.001}, "r2SCAN": {"without_the_guest": {"stacking": "cubic", "neighbours_ang": "4 Se at 2.454", "bader_charge_e": 0.84}, "neighbours_ang": "4 Se at 2.421", "move_off_the_site_ang": 0.0, "bader_charge_e": 0.84, "moment_muB": 2.47, "gap_on_a_mesh_that_misses_the_band_edges_eV": 1.85}}, {"height_ang": 5.32, "segregation_energy_eV": {"r2SCAN": 0.0}, "r2SCAN": {"without_the_guest": {"stacking": "cubic", "neighbours_ang": "4 Se at 2.454", "bader_charge_e": 0.84}, "neighbours_ang": "4 Se at 2.421", "move_off_the_site_ang": 0.0, "bader_charge_e": 0.84, "moment_muB": 2.47, "gap_on_a_mesh_that_misses_the_band_edges_eV": 1.85}}, {"height_ang": -7.78, "role": "the reference", "stands_at_eV": 0.0, "r2SCAN": {"without_the_guest": {"stacking": "cubic", "neighbours_ang": "4 Se at 2.454", "bader_charge_e": 0.84}, "neighbours_ang": "4 Se at 2.421", "move_off_the_site_ang": 0.0, "bader_charge_e": 0.84, "moment_muB": 2.47, "gap_on_a_mesh_that_misses_the_band_edges_eV": 1.86}}], "change_in_the_fault's_energy_for_each_percent_of_those_sites_mJ_per_m2": {"about": "It's an estimate for dilute guests spread at random, with no segregation. One part sums the energies on the 3 atomic planes of Zn nearest the fault, and is uncertain by about 0.2, from the reference alone. The other is from the fault's own stress, as each per cent changes the lattice by −0.016%, taken as alike along all axes.", "r2SCAN": 0.2, "its_parts": {"from_the_sites": 0.3, "from_the_lattice": 0.0}}, "relaxation_volume_at_the_reference_from_the_cell's_pressure_r2SCAN_ang3": -2.2, "clean_fault_r2SCAN": {"energy_mJ_per_m2": 9.2, "expansion_along_the_normal_ang": 0.012, "volume_for_each_site_ang3": 22.76}, "perfect_crystal_r2SCAN": {"space_group": "F-43m (216)", "unstrained_cell_to_which_the_indices_refer": {"a_ang": 5.667, "b_ang": 5.667, "c_ang": 5.667, "alpha": 90.0, "beta": 90.0, "gamma": 90.0}, "bulk_modulus_at_fixed_shape_and_sites_GPa": 65, "unstrained_gap_eV": 1.88}, "structures_r2SCAN": {"about": "The atoms are those nearest the guest, in Å from it, with z along the fault's normal.", "cell_ang": [[12.021, -6.94, 0.0], [0.0, 13.88, 0.0], [0.0, 0.0, 32.739]], "at_a_height_of_-1.23_ang": ["Co 0.000 0.000 0.000", "Se 1.978 1.142 -0.804", "Se 0.000 -2.285 -0.804", "Se -1.979 1.142 -0.804", "Se 0.000 0.000 2.434", "Zn 2.001 1.155 -3.260", "Zn 0.000 -2.311 -3.260", "Zn -2.001 1.155 -3.260", "Zn 2.000 3.463 0.008", "Zn 3.999 0.000 0.008", "Zn 1.999 -3.464 0.008", "Zn -2.000 3.463 0.008", "Zn -2.000 -3.464 0.008", "Zn -4.000 0.000 0.008", "Zn 1.997 1.153 3.282", "Zn 0.000 -2.306 3.282", "Zn -1.997 1.153 3.282"], "at_the_reference": ["Co 0.000 0.000 0.000", "Se 0.000 0.000 2.421", "Se 1.977 1.141 -0.806", "Se 0.000 -2.283 -0.806", "Se -1.977 1.142 -0.805", "Zn -2.001 1.155 -3.261", "Zn 1.999 1.155 -3.263", "Zn -0.001 -2.309 -3.262", "Zn 2.000 3.462 0.001", "Zn 3.998 0.001 0.000", "Zn -1.998 -1.153 3.265", "Zn -1.998 -3.463 0.000", "Zn 1.998 -1.154 3.265", "Zn 1.998 -3.463 0.000", "Zn -3.999 0.001 -0.001", "Zn 0.000 2.307 3.266", "Zn -2.001 3.464 0.000"]}, "run_times": ["r²SCAN relaxation of the perfect crystal, in the DFT code (2 atoms): 9 s on 8 vCPUs (AMD EPYC).", "r²SCAN relaxation of a fault, with single points of it and of the perfect crystal, in the DFT code (20 atoms): 309 s on 16 vCPUs (Intel Xeon).", "a search of a guest's sites and forms on the learned potential PET-MAD (240 atoms): 82 s on 16 vCPUs (AMD EPYC).", "r²SCAN runs of the wide cell without a guest, in the DFT code, 2 runs (240 atoms): 124 to 770 s each on 16 vCPUs (Intel Xeon).", "r²SCAN relaxation and single point of a guest at one site, in the DFT code (240 atoms): 1,073 s on 32 vCPUs (AMD EPYC).", "r²SCAN relaxation and single point of a guest at one site, in the DFT code, 4 runs (240 atoms): 61 to 64 s each on one H100.", "HSE06 single points on r²SCAN's structures, in the DFT code (240 atoms): 251 s on one H100.", "PBEsol search for the perfect crystal's volume, in the DFT code (2 atoms): 4 s on 8 vCPUs (AMD EPYC).", "PBEsol single points on r²SCAN's structures, in the DFT code, 4 runs (240 atoms): 764 to 922 s each on 16 vCPUs (Intel Xeon 6975P-C)."]}